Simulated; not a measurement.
{"formula": "Sr5P3F", "space_group": "P6_3/mcm", "property": "band gap", "method": {"name": "HSE06, without phonons or spin–orbit coupling, but for the values that name the coupling", "program": "dft", "known_error": "In our tests on 150 semiconductors to which it gave 1 to 4 eV, HSE06 missed the measured gap by 0.3 eV on average, and was up to about 1 eV too narrow in ionic ones."}, "values": {"band_gap_eV": 1.51, "gap_type": "direct", "valence_top_at": "Γ", "conduction_bottom_at": "Γ", "least_direct_gap_eV": 1.51, "band_gap_with_spin_orbit_eV": 1.51}, "structure": {"cell": {"a": 8.726, "c": 6.895}, "sites": [["Sr", "4d", "1/3", "2/3", 0], ["Sr", "6g", 0.2471, 0, 0.25], ["P", "6g", 0.6078, 0, 0.25], ["F", "2b", 0, 0, 0]], "relaxed_in": "r²SCAN+rVV10", "starting_structure": "a guess, made by putting other elements into another crystal's structure, and relaxing or resizing it with learned potentials"}, "ground_state": {"method": "r²SCAN+rVV10", "program": "dft", "energy_above_hull_meV_per_atom": 0, "band_gap_eV": 1.19, "magnetic_order": "none"}, "notes_on_the_results": {"notes": ["Spin–orbit coupling doesn't change the gap in r²SCAN on this structure, and so is taken not to change HSE06's."]}, "run_times": {"this_property": ["HSE06 single point with band energies (18 atoms, 36 k-points, bands at 2 k-points): 34 s on 16 vCPUs (AMD EPYC).", "r²SCAN single point, 2 runs (18 atoms): 11 s (36 k-points) and 28 s (150 k-points) on 4 vCPUs.", "r²SCAN single point with band energies (18 atoms, 36 k-points, bands at 40 k-points): 12 s on 16 vCPUs (AMD EPYC).", "r²SCAN single point with band energies, 2 runs (18 atoms, 36 k-points): 16 s (bands at 11 k-points) and 21 s (bands at 8 k-points) on 4 vCPUs.", "r²SCAN+SOC single point with band energies (18 atoms, 36 k-points, with a search for the band edges over many further k-points): 20 s on 16 vCPUs (AMD EPYC).", "Together these used 23 vCPU-minutes.", "Of these, the runs added for a study of the band edges with spin–orbit coupling (methods run: r²SCAN, r²SCAN+SOC) used 14 vCPU-minutes.", "A calculation may also rest on runs that weren't added for it."]}}